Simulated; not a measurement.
{"material": "P2₁/m V₂O₅(001) on I4/mmm Ba₂PbO₄(112)", "family": "junctions of semiconductors and insulators", "design": {"substrate": "Ba2PbO4", "film": "V2O5", "fit": 1}, "method": "One abrupt interface between two stoichiometric slabs in vacuum, at 0 K, with the film strained to the substrate. Indices are on the axes of each space group's standard setting. Each crystal was relaxed beforehand in r²SCAN+rVV10 in VASP. The learned potential PET-MAD ranked its faces and endings, and with D3 chose the arrangement, and but for magnetic metals and some other magnets set the film's thinning and inner displacements and each slab's far face, which DFT holds as they are. r²SCAN+rVV10 in our DFT code (PAW, 480 eV, dipole correction) relaxed up to 6 Å on each side of the interface, and the same atoms of each slab alone, for up to three pairs of endings. The values are those of the pair with the highest work of separation less the cost of its two cuts, which is the potential's less what the bare slabs gain in DFT. Band edges are those of the unstrained bulk crystals in HSE06, plus any spin–orbit shift from r²SCAN in VASP, lined up by the atoms' potentials in each slab's middle, and followed to the interface along any field there.", "check_against_measurements": {"summary": "The valence offsets were compared with published measurements on 103 pairs, whatever face was measured, and the conduction offsets on 40, many of them derived from measured gaps. They were 0.91 and 0.93 eV off (root mean square). Half of the valence offsets were within 0.38 eV, but 19 missed by over 1 eV, and the worst by 3.9 eV. Sorted afterwards, those with a face that is said to be made neutral by a partly filled plane, or with a warning of a field, did no better than predicting no change, and those with a gap of over 6 eV were about 1.2 eV off. The work and the dipole are unchecked. About a fifth of the library was added after this comparison: most of its magnets, ordered alloys and semimetals, every crystal of over 24 atoms, and those with Pr, Nd or a noble gas.", "properties": {"valence offset": {"bar": "missed, with a mean error in a change of 0.92 eV, against a bar of 0.35 and 1.76 for predicting no change", "least_change_taken_as_resolved": "0.95 eV"}, "conduction offset": {"bar": "missed, with a mean error in a change of 0.70 eV, against a bar of 0.35 and 1.42 for predicting no change", "least_change_taken_as_resolved": "0.95 eV"}}}, "known_limit": "Our DFT code often warns that a k-mesh, which is shifted off Γ, lacks the crystal's symmetry. For 107 bulk crystals with that warning, the HSE06 gaps were within 0.1 eV of VASP's. Its effect on the slabs is untested.", "warnings": ["Nothing tests how far the two crystals would react in time, or whether this interface could be grown. Other faces, endings or oxygen contents can give very different values."], "caution": "Some of these results are doubtful; see the notes after them.", "substrate": {"formula": "Ba2PbO4", "space_group": "I4/mmm", "lattice_lengths_A": [4.31, 4.31, 13.245], "face": "(112)", "cells_in_the_ending": 1, "outer_planes_before_relaxing": "O, BaO at 0.5 Å, Pb at 1.4 Å, BaO at 2.2 Å (the cut goes through a plane of O₂, and leaves it partly filled, with O)", "on_the_relaxed_bare_face": "each element's outermost atom lies at a depth of 0.0 Å for O, 0.3 Å for Ba and 0.9 Å for Pb", "hse06_gap_eV": 2.41, "r2scan_rvv10_gap_without_spin_orbit_coupling_eV": 1.74, "spin_orbit_coupling_included": true, "bare_ionisation_energy_eV": 6.02, "bare_electron_affinity_eV": 3.61}, "film": {"formula": "V2O5", "space_group": "P2_1/m", "lattice_lengths_A": [6.248, 3.549, 6.996], "face": "(001)", "cells_in_the_ending": 1, "outer_planes_before_relaxing": "O, VO at 1.5 Å, O₂ at 2.2 Å, V at 2.8 Å", "on_the_relaxed_bare_face": "each element's outermost atom lies at a depth of 0.0 Å for O and 1.5 Å for V", "note": "The lattice lengths are the unstrained crystal's, and the bare levels the strained film's.", "hse06_gap_eV": 2.83, "r2scan_rvv10_gap_without_spin_orbit_coupling_eV": 1.75, "spin_orbit_coupling_included": false, "bare_ionisation_energy_eV": 9.74, "bare_electron_affinity_eV": 6.9}, "fit": "2 cells of V₂O₅(001) on 1 of Ba₂PbO₄(112), with [100] along [1-10], in 44.4 Å² and 133 atoms; the film is strained by +2.7% and −2.4% in the plane and −0.2% along its normal", "values": {"valence_offset_eV": -1.8, "conduction_offset_eV": -1.38, "work_of_separation_J_per_m2": 0.51, "shortest_distance_across_A": 2.55, "interface_dipole_eV": 1.91, "alignment": "staggered (type II), with the lower conduction edge in V₂O₅ and the higher valence edge in Ba₂PbO₄"}, "standard_errors": {}, "definitions": {"valence_offset_eV": "The film's valence edge less the substrate's.", "conduction_offset_eV": "The film's conduction edge less the substrate's.", "work_of_separation_J_per_m2": "The energy to part the interface into two relaxed slabs, with the film still strained.", "shortest_distance_across_A": "The shortest distance between an atom of the substrate and one of the film.", "interface_dipole_eV": "How far joining raises the film's levels against the substrate's, from where a common vacuum level puts them."}, "search": ["the learned potential PET-MAD, with D3's dispersion, relaxed 32 placings, and has a work of separation of 0.68 J/m² for this one", "Ba₂PbO₄ ends, before relaxing and in one cell of its face, in O, BaO at 0.5 Å, Pb at 1.4 Å, BaO at 2.2 Å (the cut goes through a plane of O₂, and leaves it partly filled, with O)", "V₂O₅ ends, before relaxing and in one cell of its face, in O, VO at 1.5 Å, O₂ at 2.2 Å, V at 2.8 Å"], "other_endings": [], "bonding": "shortest distance across 2.55 Å (O–Pb, the film's atom first); contacts within 1.17 times their covalent radii and 0.7 Å of both atoms' shortest: O–Ba 4.5 per nm² at 2.83–2.84 Å", "structure": {"cell_A": [[6.096, 0.0, 0.0], [0.0, 7.29, 0.0], [0.0, 0.0, 53.76]], "symbols": "O O Ba Pb Ba O O O O Ba Pb Ba O O O O Ba Pb Ba O O O O Ba Pb Ba O O O O Ba Pb Ba O O O O Ba Pb Ba O O O O Ba Pb Ba O O O O V O O V O O V O O V O O O O V O O V O O V O O V O O O O V O O V O O V O O V O O O O V O O V O O V O O V O O O O V O O V O O V O O V O O O O V O O V O O V O O V O O", "substrate_atoms": 49, "positions_from_the_learned_potential_A": [[3.91, 0.86, 6.63], [0.31, 6.03, 6.64], [2.89, 5.89, 6.9], [5.83, 0.52, 7.48], [2.93, 2.06, 8.64], [0.14, 2.34, 8.43], [1.6, 7.07, 8.93], [4.74, 6.99, 9.15], [3.04, 4.48, 9.39], [0.04, 4.71, 9.48], [3.05, 6.4, 10.38], [0.02, 0.81, 11.22], [3.05, 1.07, 11.3], [4.57, 5.73, 11.78], [1.52, 5.73, 11.78], [0.0, 3.13, 12.26], [3.05, 3.36, 12.36], [6.1, 5.1, 13.16], [3.05, 6.84, 13.96], [6.1, 7.06, 14.07], [1.52, 4.46, 14.55], [4.57, 4.46, 14.55], [3.05, 1.86, 15.03], [6.1, 2.08, 15.13], [3.05, 3.82, 15.93], [0.0, 5.56, 16.73], [3.05, 5.79, 16.83], [4.57, 3.19, 17.32], [1.52, 3.19, 17.32], [0.0, 0.59, 17.8], [3.05, 0.81, 17.9], [6.1, 2.55, 18.7], [3.05, 4.29, 19.5], [6.1, 4.51, 19.6], [1.49, 1.94, 20.15], [4.46, 1.91, 19.92], [2.92, 6.63, 20.57], [0.09, 6.82, 20.61], [3.09, 1.29, 21.5], [0.09, 3.05, 22.43], [3.19, 3.25, 22.34], [4.81, 0.59, 22.52], [1.8, 0.74, 23.19], [0.33, 5.48, 23.18], [3.04, 5.58, 23.36], [6.04, 7.27, 24.21], [3.32, 1.79, 25.24], [5.87, 1.97, 24.84], [4.29, 6.71, 25.21], [3.73, 5.76, 47.13], [5.99, 5.6, 45.74], [4.13, 5.73, 45.62], [4.16, 3.82, 45.06], [2.33, 5.6, 44.81], [0.79, 5.59, 44.29], [0.52, 3.79, 43.86], [4.83, 5.63, 43.41], [4.55, 3.82, 42.99], [3.01, 3.82, 42.46], [1.19, 5.6, 42.2], [1.21, 3.68, 41.64], [5.46, 3.8, 41.54], [3.76, 5.7, 40.17], [1.55, 3.68, 40.12], [5.94, 5.58, 38.74], [4.11, 5.66, 38.63], [4.11, 3.77, 38.06], [2.28, 5.51, 37.86], [0.77, 5.64, 37.28], [0.49, 3.78, 36.86], [4.77, 5.6, 36.44], [4.5, 3.74, 36.02], [2.98, 3.87, 35.44], [1.16, 5.61, 35.25], [1.16, 3.72, 34.67], [5.43, 3.8, 34.56], [3.73, 5.7, 33.19], [1.51, 3.68, 33.14], [5.93, 5.56, 31.77], [4.09, 5.65, 31.68], [4.11, 3.77, 31.1], [2.3, 5.56, 30.86], [0.76, 5.56, 30.33], [0.47, 3.74, 29.88], [4.74, 5.58, 29.44], [4.46, 3.77, 29.08], [2.94, 3.75, 28.53], [1.1, 5.55, 28.32], [1.06, 3.67, 27.72], [5.37, 3.75, 27.55], [1.61, 3.82, 26.23], [3.73, 2.12, 47.13], [5.99, 1.96, 45.74], [4.13, 2.09, 45.62], [4.16, 0.17, 45.06], [2.33, 1.95, 44.81], [0.79, 1.94, 44.29], [0.52, 0.14, 43.86], [4.83, 1.98, 43.41], [4.55, 0.17, 42.99], [3.01, 0.17, 42.46], [1.19, 1.96, 42.2], [1.21, 0.04, 41.64], [5.46, 0.15, 41.54], [3.76, 2.05, 40.17], [1.55, 0.04, 40.12], [5.94, 1.94, 38.74], [4.11, 2.01, 38.63], [4.11, 0.12, 38.06], [2.28, 1.87, 37.86], [0.77, 2.0, 37.28], [0.49, 0.14, 36.86], [4.77, 1.95, 36.44], [4.5, 0.1, 36.02], [2.98, 0.22, 35.44], [1.16, 1.97, 35.25], [1.16, 0.07, 34.67], [5.43, 0.15, 34.56], [3.73, 2.05, 33.19], [1.51, 0.04, 33.14], [5.94, 1.92, 31.77], [4.08, 2.01, 31.67], [4.1, 0.13, 31.09], [2.29, 1.93, 30.84], [0.74, 1.92, 30.33], [0.49, 0.1, 29.89], [4.77, 1.94, 29.44], [4.45, 0.12, 29.1], [2.94, 0.14, 28.49], [1.14, 1.92, 28.2], [1.08, 7.27, 27.76], [5.4, 0.12, 27.61], [1.51, 7.15, 26.21]], "relaxed_positions_A": [[3.91, 0.86, 6.63], [0.31, 6.03, 6.64], [2.89, 5.89, 6.9], [5.83, 0.52, 7.48], [2.93, 2.06, 8.64], [0.14, 2.34, 8.43], [1.6, 7.07, 8.93], [4.74, 6.99, 9.15], [3.04, 4.48, 9.39], [0.04, 4.71, 9.48], [3.05, 6.4, 10.38], [0.02, 0.81, 11.22], [3.05, 1.07, 11.3], [4.57, 5.73, 11.78], [1.52, 5.73, 11.78], [0.0, 3.13, 12.26], [3.05, 3.36, 12.36], [6.1, 5.1, 13.16], [3.05, 6.84, 13.96], [6.1, 7.06, 14.07], [1.52, 4.46, 14.55], [4.57, 4.46, 14.55], [3.05, 1.86, 15.03], [6.1, 2.08, 15.13], [3.05, 3.82, 15.93], [0.0, 5.56, 16.73], [3.05, 5.79, 16.83], [4.57, 3.19, 17.32], [1.52, 3.19, 17.32], [0.0, 0.59, 17.8], [3.05, 0.81, 17.9], [6.1, 2.55, 18.7], [3.05, 4.29, 19.5], [6.1, 4.51, 19.6], [1.49, 1.95, 20.17], [4.48, 1.92, 19.97], [2.92, 6.62, 20.57], [0.08, 6.83, 20.6], [3.08, 1.28, 21.48], [0.07, 3.04, 22.39], [3.19, 3.22, 22.42], [4.77, 0.59, 22.55], [1.75, 0.71, 23.12], [0.32, 5.47, 23.2], [3.03, 5.6, 23.32], [6.02, 7.26, 24.2], [3.3, 1.85, 25.08], [5.91, 1.94, 24.85], [4.25, 6.72, 25.2], [3.71, 5.72, 47.11], [5.97, 5.56, 45.73], [4.12, 5.69, 45.61], [4.14, 3.77, 45.04], [2.32, 5.55, 44.79], [0.77, 5.54, 44.27], [0.51, 3.74, 43.84], [4.81, 5.58, 43.39], [4.53, 3.77, 42.97], [2.99, 3.77, 42.45], [1.18, 5.55, 42.18], [1.2, 3.63, 41.63], [5.45, 3.75, 41.52], [3.75, 5.65, 40.15], [1.53, 3.63, 40.1], [5.92, 5.53, 38.73], [4.09, 5.61, 38.62], [4.09, 3.72, 38.04], [2.27, 5.46, 37.85], [0.76, 5.59, 37.27], [0.48, 3.73, 36.85], [4.76, 5.55, 36.42], [4.48, 3.69, 36.0], [2.97, 3.82, 35.42], [1.14, 5.56, 35.23], [1.15, 3.67, 34.66], [5.41, 3.75, 34.54], [3.71, 5.65, 33.17], [1.5, 3.63, 33.12], [5.93, 5.55, 31.75], [4.08, 5.61, 31.66], [4.11, 3.75, 31.09], [2.29, 5.55, 30.85], [0.75, 5.55, 30.31], [0.46, 3.73, 29.86], [4.76, 5.57, 29.44], [4.47, 3.75, 29.05], [2.94, 3.73, 28.5], [1.1, 5.55, 28.28], [1.1, 3.75, 27.68], [5.38, 3.74, 27.54], [1.62, 3.86, 26.18], [3.71, 2.07, 47.11], [5.97, 1.91, 45.73], [4.12, 2.04, 45.61], [4.14, 0.12, 45.04], [2.32, 1.91, 44.79], [0.77, 1.89, 44.27], [0.51, 0.09, 43.84], [4.81, 1.94, 43.39], [4.53, 0.13, 42.97], [2.99, 0.12, 42.45], [1.18, 1.91, 42.18], [1.2, -0.01, 41.63], [5.45, 0.1, 41.52], [3.75, 2.0, 40.15], [1.53, -0.01, 40.1], [5.92, 1.89, 38.73], [4.09, 1.97, 38.62], [4.09, 0.07, 38.04], [2.27, 1.82, 37.85], [0.76, 1.95, 37.27], [0.48, 0.09, 36.85], [4.76, 1.9, 36.42], [4.48, 0.05, 36.0], [2.97, 0.17, 35.42], [1.14, 1.92, 35.23], [1.15, 0.02, 34.66], [5.41, 0.1, 34.54], [3.71, 2.0, 33.17], [1.5, -0.01, 33.12], [5.94, 1.91, 31.75], [4.07, 1.97, 31.65], [4.11, 0.11, 31.09], [2.29, 1.92, 30.84], [0.74, 1.91, 30.31], [0.48, 0.09, 29.87], [4.78, 1.92, 29.44], [4.47, 0.1, 29.06], [2.94, 0.11, 28.48], [1.14, 1.92, 28.19], [1.1, 7.36, 27.73], [5.4, 0.11, 27.58], [1.54, 7.23, 26.19]], "largest_force_eV_per_A": 0.072}, "notes_on_the_results": {"warnings": ["Ba₂PbO₄'s bare levels, and so the dipole, are those of its partly filled plane, and may be far from a real surface's. So may the line-up, where the crystals hardly bond.", "The joined cell has next to no gap in r²SCAN, so the offsets depend on how the states there are filled."]}, "run_times": ["structure search with the learned potential PET-MAD and D3 (133 atoms): 330 s on 16 vCPUs (Intel Xeon).", "r²SCAN+rVV10 potentials and edges of a bulk crystal in our DFT code, 2 runs (7 to 14 atoms): 6 to 9 s each on 16 vCPUs (AMD EPYC, Intel Xeon).", "HSE06 band edges of a bulk crystal in our DFT code, 2 runs (7 to 14 atoms): 11 to 12 s each on 16 vCPUs (AMD EPYC, Intel Xeon).", "r²SCAN+rVV10 relaxation of a slab in our DFT code, 3 runs (49 to 133 atoms): 60 to 1,246 s each on 16 vCPUs (Intel Xeon).", "r²SCAN+rVV10 single point of a slab in our DFT code, 3 runs (49 to 133 atoms): 36 to 465 s each on 16 vCPUs (Intel Xeon)."]}